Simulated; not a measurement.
{"formula": "Fr3Al2As3", "space_group": "P2_1/m", "property": "Bader charges", "method": {"name": "r²SCAN+rVV10, with Bader's analysis of the density", "program": "our DFT code", "known_error": "In our tests on over 100 crystals, our DFT code's and VASP's mean charges of an element differed by 0.01 e in the median, and by about 0.3 e at most, in perchlorates, where our DFT code's match a calculation with all the electrons."}, "notes": ["Sites are numbered by element in the order of the structure's list, and are given only where an element's atoms differ by 0.05 e or more.", "A Bader charge is not an oxidation state: in a salt it's usually smaller, and in an alloy it also counts how the atoms share the space.", "Our own script averages the atoms' charges, and gives any maximum of the density on a bond between two like atoms of a non-metal or metalloid to those atoms.", "The values leave out spin–orbit coupling.", "The remaining notes are on the crystal's structure and ground state.", "Nearly all the compounds of Fr from which the hull is built are copies of like elements' compounds, so a missing competing phase is likelier than usual.", "The gap in r²SCAN+rVV10 is typically 20 to 30% too narrow, by our tests."], "structure": {"cell": {"a": 8.267, "b": 6.088, "c": 11.041, "beta": 109.33}, "sites": [["Fr", "2e", 0.0282, 0.25, 0.1456], ["Fr", "2e", 0.3473, 0.25, 0.9354], ["Fr", "2e", 0.9574, 0.25, 0.5945], ["Al", "4f", 0.49, 0.0003, 0.3516], ["As", "2e", 0.3308, 0.25, 0.4651], ["As", "2e", 0.6641, 0.25, 0.2713], ["As", "2e", 0.7023, 0.25, 0.8082]], "relaxed_in": "r²SCAN+rVV10", "starting_structure": "a guess, made by putting other elements into another crystal's structure, with its cell estimated from like compounds, by learned potentials and a fit to DFT's volumes"}, "values": {"mean_charges_e": {"Fr": 0.71, "Al": 1.98, "As": -2.03}, "charges_of_unlike_sites_e": {"As1": -2.14, "As2": -1.98, "As3": -1.98}, "mean_basin_volumes_Å3": {"Fr": 40.5, "Al": 8.0, "As": 41.6}}, "ground_state": {"method": "r²SCAN+rVV10", "program": "our DFT code", "energy_above_hull_meV_per_atom": 0, "magnetic_order": "none"}, "run_times": {"this_property": ["Our DFT code, r²SCAN+rVV10 single point with Bader charges (16 atoms, 72 k-points): 33 s on 16 vCPUs (Intel Xeon)."]}}